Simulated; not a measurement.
{"series": "Ta clusters on monolayer MoSe₂", "what_changes": "the number of atoms", "about": "These values are gathered from the members' own records, and the series may have further members that aren't given here. A pair of members is compared in the methods that have both. The methods disagree on it if two put it in opposite orders, each by more than any stated margin, and it's otherwise too close to tell if one is within that margin. Signs are counted likewise. A percentage is null where the mean size is within the margin. Agreement between methods doesn't show that they're right.", "quantities": [{"quantity": "heaped less flat, for the whole cluster (positive if flat is lower), in eV", "methods_and_checks": ["Slab DFT in our DFT code, on the lowest flat and heaped clusters that a search with learned potentials and DFT found. Each semilocal method relaxed those, and any hybrid's or VASP's values are single points. A positive binding is a gain. One that breaks or much stretches a bond of the slab counts as reacted, and is used only where no other was found, or where most clusters react. A cluster is heaped if an atom sits on top of others, or stands over 1.2 Å above one and clearly further from the slab, so an upright one counts. Any other is called flat, and can be tilted, puckered or even three-dimensional. Either may be a saddle. This method missed our own marks against measurements. In r²SCAN+rVV10, dimers' binding on metals had a median error of 47% (0.09 eV; always guessing the measured median gives 34%), too strong in 6 of 14, with the right sign in 10 of 11 changes over 0.1 eV. Lone atoms' binding, nearly all on metals, had a median error of 26% (0.53 eV; always guessing the measured median gives 15%), too strong in 21 of 26, with the right sign in 48 of 62 changes over 0.1 eV. Whether the flat cluster of six is the lower gave the observed wetting in 50 of 59 pairs, and wrongly said 'wets' in 9 and 'does not wet' in 0, while guessing that metals alone are wetted gets 50. No nitride, silica or passivated face was among these. The search can miss a form's lowest cluster, and the slab, its mesh or a sheet's cell can be too small. A search of twice the effort from another seed, on 25 random pairs whose surface mostly stays intact, ended over 0.1 eV lower for 8 of 129 structures and as much higher for 1 (by at most 1.2 eV, or 11% of that one's binding against free atoms). It found 6 forms that the first hadn't, and missed 3. With a denser mesh (and a metal one layer thicker) or a wider sheet, the binding per atom of 12 clusters of four against free atoms moved by at most 0.09 eV (2%). Heaped less flat moved by at most 0.11 eV (10% of its mean size), but for one case whose new search missed the lowest heap, by 2.0 eV."], "members": [{"member": "2 atoms", "note": "Its flat form's atoms differ in height by 0.8 Å, so that form isn't a level layer. A reacted structure lies 4.8 eV lower in r²SCAN+rVV10. Its own record lists doubts.", "r²SCAN+rVV10": 1.19, "PBEsol": 1.32, "rev-vdW-DF2": 1.04, "HSE06+D3(BJ)": 1.29}, {"member": "3 atoms", "note": "A reacted structure lies 5.4 eV lower in r²SCAN+rVV10. Its own record lists doubts.", "r²SCAN+rVV10": 1.08, "PBEsol": 1.26, "rev-vdW-DF2": 1.0}, {"member": "4 atoms", "note": "Its flat form's atoms differ in height by 0.9 Å, so that form isn't a level layer. A reacted structure lies 3.7 eV lower in r²SCAN+rVV10. Its own record lists doubts.", "r²SCAN+rVV10": -1.19, "PBEsol": -1.09, "rev-vdW-DF2": -0.88, "HSE06+D3(BJ)": -1.36}, {"member": "5 atoms", "note": "Its flat form's atoms differ in height by 0.8 Å, so that form isn't a level layer. A reacted structure lies 2.5 eV lower in r²SCAN+rVV10. Its own record lists doubts.", "r²SCAN+rVV10": -1.84, "PBEsol": -1.93, "rev-vdW-DF2": -1.93}, {"member": "6 atoms", "note": "Its flat form's atoms differ in height by 1.0 Å, so that form isn't a level layer. A reacted structure lies 1.9 eV lower in r²SCAN+rVV10. Its own record lists doubts.", "r²SCAN+rVV10": -3.88, "PBEsol": -3.97, "rev-vdW-DF2": -3.95, "HSE06+D3(BJ)": -3.49}], "agreement": {"margin": 0.05, "all methods": {"on_each_member's_sign": {"agree": 5, "disagree": 0}, "on_each_pair's_order": {"agree": 9, "disagree": 0, "too_close_to_tell": 1}}, "PBEsol against r²SCAN+rVV10": {"on_each_member's_sign": {"agree": 5, "disagree": 0}, "on_each_pair's_order": {"agree": 10, "disagree": 0}, "mean_difference": 0.046, "mean_absolute_difference_as_percent_of_the_mean_size": 6.4, "mean_absolute_difference_in_changes_between_members_as_percent_of_their_mean_size": 5.8}, "rev-vdW-DF2 against r²SCAN+rVV10": {"on_each_member's_sign": {"agree": 5, "disagree": 0}, "on_each_pair's_order": {"agree": 9, "disagree": 0, "too_close_to_tell": 1}, "mean_difference": -0.016, "mean_absolute_difference_as_percent_of_the_mean_size": 7.6, "mean_absolute_difference_in_changes_between_members_as_percent_of_their_mean_size": 7.2}, "HSE06+D3(BJ) against r²SCAN+rVV10": {"on_each_member's_sign": {"agree": 3, "disagree": 0}, "on_each_pair's_order": {"agree": 3, "disagree": 0}, "mean_difference": 0.107, "mean_absolute_difference_as_percent_of_the_mean_size": 10.5, "mean_absolute_difference_in_changes_between_members_as_percent_of_their_mean_size": 11.0}}}, {"quantity": "binding of the last atom, against a lone adatom, in eV", "methods_and_checks": ["Slab DFT in our DFT code, on the lowest flat and heaped clusters that a search with learned potentials and DFT found. Each semilocal method relaxed those, and any hybrid's or VASP's values are single points. A positive binding is a gain. One that breaks or much stretches a bond of the slab counts as reacted, and is used only where no other was found, or where most clusters react. A cluster is heaped if an atom sits on top of others, or stands over 1.2 Å above one and clearly further from the slab, so an upright one counts. Any other is called flat, and can be tilted, puckered or even three-dimensional. Either may be a saddle. This method missed our own marks against measurements. In r²SCAN+rVV10, dimers' binding on metals had a median error of 47% (0.09 eV; always guessing the measured median gives 34%), too strong in 6 of 14, with the right sign in 10 of 11 changes over 0.1 eV. Lone atoms' binding, nearly all on metals, had a median error of 26% (0.53 eV; always guessing the measured median gives 15%), too strong in 21 of 26, with the right sign in 48 of 62 changes over 0.1 eV. Whether the flat cluster of six is the lower gave the observed wetting in 50 of 59 pairs, and wrongly said 'wets' in 9 and 'does not wet' in 0, while guessing that metals alone are wetted gets 50. No nitride, silica or passivated face was among these. The search can miss a form's lowest cluster, and the slab, its mesh or a sheet's cell can be too small. A search of twice the effort from another seed, on 25 random pairs whose surface mostly stays intact, ended over 0.1 eV lower for 8 of 129 structures and as much higher for 1 (by at most 1.2 eV, or 11% of that one's binding against free atoms). It found 6 forms that the first hadn't, and missed 3. With a denser mesh (and a metal one layer thicker) or a wider sheet, the binding per atom of 12 clusters of four against free atoms moved by at most 0.09 eV (2%). Heaped less flat moved by at most 0.11 eV (10% of its mean size), but for one case whose new search missed the lowest heap, by 2.0 eV."], "members": [{"member": "2 atoms", "note": "Its flat form's atoms differ in height by 0.8 Å, so that form isn't a level layer. A reacted structure lies 4.8 eV lower in r²SCAN+rVV10. Its own record lists doubts.", "r²SCAN+rVV10": 1.99, "HSE06+D3(BJ)": 2.03}, {"member": "3 atoms", "note": "A reacted structure lies 5.4 eV lower in r²SCAN+rVV10. Its own record lists doubts.", "r²SCAN+rVV10": 4.23}, {"member": "4 atoms", "note": "Its flat form's atoms differ in height by 0.9 Å, so that form isn't a level layer. A reacted structure lies 3.7 eV lower in r²SCAN+rVV10. Its own record lists doubts.", "r²SCAN+rVV10": 3.78}, {"member": "5 atoms", "note": "Its flat form's atoms differ in height by 0.8 Å, so that form isn't a level layer. A reacted structure lies 2.5 eV lower in r²SCAN+rVV10. Its own record lists doubts.", "r²SCAN+rVV10": 3.54}, {"member": "6 atoms", "note": "Its flat form's atoms differ in height by 1.0 Å, so that form isn't a level layer. A reacted structure lies 1.9 eV lower in r²SCAN+rVV10. Its own record lists doubts.", "r²SCAN+rVV10": 4.63}]}, {"quantity": "energy per atom over the bulk metal, in eV", "methods_and_checks": ["Slab DFT in our DFT code, on the lowest flat and heaped clusters that a search with learned potentials and DFT found. Each semilocal method relaxed those, and any hybrid's or VASP's values are single points. A positive binding is a gain. One that breaks or much stretches a bond of the slab counts as reacted, and is used only where no other was found, or where most clusters react. A cluster is heaped if an atom sits on top of others, or stands over 1.2 Å above one and clearly further from the slab, so an upright one counts. Any other is called flat, and can be tilted, puckered or even three-dimensional. Either may be a saddle. This method missed our own marks against measurements. In r²SCAN+rVV10, dimers' binding on metals had a median error of 47% (0.09 eV; always guessing the measured median gives 34%), too strong in 6 of 14, with the right sign in 10 of 11 changes over 0.1 eV. Lone atoms' binding, nearly all on metals, had a median error of 26% (0.53 eV; always guessing the measured median gives 15%), too strong in 21 of 26, with the right sign in 48 of 62 changes over 0.1 eV. Whether the flat cluster of six is the lower gave the observed wetting in 50 of 59 pairs, and wrongly said 'wets' in 9 and 'does not wet' in 0, while guessing that metals alone are wetted gets 50. No nitride, silica or passivated face was among these. The search can miss a form's lowest cluster, and the slab, its mesh or a sheet's cell can be too small. A search of twice the effort from another seed, on 25 random pairs whose surface mostly stays intact, ended over 0.1 eV lower for 8 of 129 structures and as much higher for 1 (by at most 1.2 eV, or 11% of that one's binding against free atoms). It found 6 forms that the first hadn't, and missed 3. With a denser mesh (and a metal one layer thicker) or a wider sheet, the binding per atom of 12 clusters of four against free atoms moved by at most 0.09 eV (2%). Heaped less flat moved by at most 0.11 eV (10% of its mean size), but for one case whose new search missed the lowest heap, by 2.0 eV."], "members": [{"member": "2 atoms", "note": "Its flat form's atoms differ in height by 0.8 Å, so that form isn't a level layer. A reacted structure lies 4.8 eV lower in r²SCAN+rVV10. Its own record lists doubts.", "r²SCAN+rVV10": 4.81, "PBEsol": 4.79, "rev-vdW-DF2": 4.6}, {"member": "3 atoms", "note": "A reacted structure lies 5.4 eV lower in r²SCAN+rVV10. Its own record lists doubts.", "r²SCAN+rVV10": 3.73, "PBEsol": 3.59, "rev-vdW-DF2": 3.54}, {"member": "4 atoms", "note": "Its flat form's atoms differ in height by 0.9 Å, so that form isn't a level layer. A reacted structure lies 3.7 eV lower in r²SCAN+rVV10. Its own record lists doubts.", "r²SCAN+rVV10": 3.3, "PBEsol": 3.23, "rev-vdW-DF2": 3.16}, {"member": "5 atoms", "note": "Its flat form's atoms differ in height by 0.8 Å, so that form isn't a level layer. A reacted structure lies 2.5 eV lower in r²SCAN+rVV10. Its own record lists doubts.", "r²SCAN+rVV10": 3.09, "PBEsol": 2.96, "rev-vdW-DF2": 2.88}, {"member": "6 atoms", "note": "Its flat form's atoms differ in height by 1.0 Å, so that form isn't a level layer. A reacted structure lies 1.9 eV lower in r²SCAN+rVV10. Its own record lists doubts.", "r²SCAN+rVV10": 2.77, "PBEsol": 2.66, "rev-vdW-DF2": 2.58}], "agreement": {"margin": 0.04, "all methods": {"on_each_member's_sign": {"agree": 5, "disagree": 0}, "on_each_pair's_order": {"agree": 10, "disagree": 0}}, "PBEsol against r²SCAN+rVV10": {"on_each_member's_sign": {"agree": 5, "disagree": 0}, "on_each_pair's_order": {"agree": 10, "disagree": 0}, "mean_difference": -0.094, "mean_absolute_difference_as_percent_of_the_mean_size": 2.7, "mean_absolute_difference_in_changes_between_members_as_percent_of_their_mean_size": 6.4}, "rev-vdW-DF2 against r²SCAN+rVV10": {"on_each_member's_sign": {"agree": 5, "disagree": 0}, "on_each_pair's_order": {"agree": 10, "disagree": 0}, "mean_difference": -0.188, "mean_absolute_difference_as_percent_of_the_mean_size": 5.3, "mean_absolute_difference_in_changes_between_members_as_percent_of_their_mean_size": 3.4}}}]}